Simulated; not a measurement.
{"formula": "CdCm6Si2S14", "space_group": "P3", "property": "magnetic ground state among collinear orders", "method": {"name": "r²SCAN", "program": "dft", "known_error": "On compounds of Ce, Yb and the actinides in our tests, it told rightly whether a magnet has a net moment or is an antiferromagnet in 29 of 41, and gave moments to 30 of 43 that have no magnetic order."}, "notes": ["The moments are spins alone, and a site's is that within a sphere whose radius is about 0.4 of its atom's shortest bond.", "A label such as Cm1 counts that element's sites, in the structure's order.", "The values with spin–orbit coupling rest on a further run, with no atom moved and the spins started along c. All the others leave it out.", "Nearly all the compounds of Cm from which the hull is built are copies of like elements' compounds, so a missing competing phase is likelier than usual.", "The gap in r²SCAN is typically 20 to 30% too narrow, by our tests."], "caution": "Some of these results are doubtful; see the notes after them.", "structure": {"cell": {"a": 10.126, "c": 5.695}, "sites": [["Cd", "1a", 0, 0, 0.0039], ["Cm", "3d", 0.1247, 0.358, 0.2444], ["Cm", "3d", 0.3581, 0.2329, 0.7386], ["Si", "1b", "1/3", "2/3", 0.6566], ["Si", "1c", "2/3", "1/3", 0.149], ["S", "1b", "1/3", "2/3", 0.0243], ["S", "1c", "2/3", "1/3", 0.5175], ["S", "3d", 0.0906, 0.2567, 0.7649], ["S", "3d", 0.112, 0.5887, 0.5099], ["S", "3d", 0.2558, 0.1675, 0.2558], ["S", "3d", 0.5232, 0.1117, 0.0045]], "relaxed_in": "r²SCAN", "starting_structure": "a guess, made by putting other elements into another crystal's structure, with its cell estimated from like compounds, by learned potentials and a fit to DFT's volumes"}, "values": {"magnetic_order": "ferrimagnetic", "kind_of_order_is_decided_in_this_method": true, "net_moment_μB_per_formula_unit": 0.0, "site_moments_μB": {"Cm1": 6.73, "Cm2": -6.73}, "with_spin_orbit": {"sizes_of_spin_moments_μB": {"Cm": 6.56}}, "without_it_on_the_same_k_points": {"sizes_of_spin_moments_μB": {"Cm": 6.73}}, "list_of_orders": [{"order": "the ground state's order (spins opposed in all of the Cm1–Cm2 pairs at 4.25 Å, none of the Cm2–Cm2 pairs at 4.78 Å, all of the Cm1–Cm2 pairs at 5.46 Å, all at 5.50 Å and none of the Cm1–Cm1 pairs at 5.52 Å)", "energy_meV_per_magnetic_atom": -5.5}, {"order": "spins opposed in all of the Cm1–Cm2 pairs at 4.25 Å, 2/3 of the Cm2–Cm2 pairs at 4.78 Å, 1/3 of the Cm1–Cm2 pairs at 5.46 Å, 1/3 at 5.50 Å and none of the Cm1–Cm1 pairs at 5.52 Å", "energy_meV_per_magnetic_atom": -5.3}, {"order": "spins opposed in 2/3 of the Cm1–Cm2 pairs at 4.25 Å, 2/3 of the Cm2–Cm2 pairs at 4.78 Å, 1/3 of the Cm1–Cm2 pairs at 5.46 Å, 1/3 at 5.50 Å and 2/3 of the Cm1–Cm1 pairs at 5.52 Å", "energy_meV_per_magnetic_atom": -4.7}, {"order": "parallel spins", "energy_meV_per_magnetic_atom": 0}]}, "ground_state": {"method": "r²SCAN", "program": "dft", "energy_above_hull_meV_per_atom": 0}, "notes_on_the_results": {"notes": ["By their coarse meshes of k-points, the list's energies can be several meV off.", "Its opposed Cm moments are equal, as in an antiferromagnet, and it counts as ferrimagnetic only because no symmetry relates their sites. Spins are opposed in all of the Cm1–Cm2 pairs at 4.25 Å and in all at 4.30 Å. The pairs that S bridges at over 140° are Cm–S–Cm at 5.52 Å (151 to 152°) and 5.69 Å (145°), all parallel.", "This is the lowest state found from 18 collinear starts. The list's distances and energies, per Cm, are from rougher runs with fewer k-points, on the structure relaxed from parallel spins. With the full k-points, and relaxed only where that promised a gain, this state lies 5.4 meV per Cm below parallel spins. Relaxing this order promised next to no gain, so its structure is the one to which the parallel start relaxed. The list leaves out further states, from −4.5 up."]}}